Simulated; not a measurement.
{"material": "F-43m ZnSe(100) on Pbca ZnSb(100)", "family": "junctions of semiconductors and insulators", "design": {"substrate": "ZnSb", "film": "ZnSe", "fit": 1}, "method": "One abrupt interface between two stoichiometric slabs in vacuum, at 0 K, with the film strained to the substrate. Indices are on the axes of each space group's standard setting. Each crystal was relaxed beforehand in r²SCAN+rVV10 in VASP. The learned potential PET-MAD ranked its faces and endings, and with D3 chose the arrangement, and but for magnetic metals and some other magnets set the film's thinning and inner displacements and each slab's far face, which DFT holds as they are. r²SCAN+rVV10 in our DFT code (PAW, 480 eV, dipole correction) relaxed up to 6 Å on each side of the interface, and the same atoms of each slab alone, for up to three pairs of endings. The values are those of the pair with the highest work of separation less the cost of its two cuts, which is the potential's less what the bare slabs gain in DFT. Band edges are those of the unstrained bulk crystals in HSE06, plus any spin–orbit shift, lined up by the atoms' potentials in each slab's middle, and followed to the interface along any field there. The spin–orbit shifts of ZnSb and ZnSe are from r²SCAN in VASP.", "check_against_measurements": {"summary": "The valence offsets were compared with published measurements on 103 pairs, whatever face was measured, and the conduction offsets on 40, many of them derived from measured gaps. They were 0.91 and 0.93 eV off (root mean square). Half of the valence offsets were within 0.38 eV, but 19 missed by over 1 eV, and the worst by 3.9 eV. Sorted afterwards, those with a face that is said to be made neutral by a partly filled plane, or with a warning of a field, did no better than predicting no change, and those with a gap of over 6 eV were about 1.2 eV off. The work and the dipole are unchecked. About a fifth of the library was added after this comparison: most of its magnets, ordered alloys and semimetals, every crystal of over 24 atoms, and those with Pr, Nd or a noble gas.", "properties": {"valence offset": {"bar": "missed, with a mean error in a change of 0.92 eV, against a bar of 0.35 and 1.76 for predicting no change", "least_change_taken_as_resolved": "0.95 eV"}, "conduction offset": {"bar": "missed, with a mean error in a change of 0.70 eV, against a bar of 0.35 and 1.42 for predicting no change", "least_change_taken_as_resolved": "0.95 eV"}}}, "known_limit": "Our DFT code often warns that a k-mesh, which is shifted off Γ, lacks the crystal's symmetry. For 107 bulk crystals with that warning, the HSE06 gaps were within 0.1 eV of VASP's. Its effect on the slabs is untested.", "warnings": ["Nothing tests how far the two crystals would react in time, or whether this interface could be grown. Other faces, endings or oxygen contents can give very different values."], "caution": "Some of these results are doubtful; see the notes after them.", "substrate": {"formula": "ZnSb", "space_group": "Pbca", "lattice_lengths_A": [6.194, 7.691, 8.097], "face": "(100)", "cells_in_the_ending": 1, "outer_planes_before_relaxing": "Sb₂, Zn₂ at 0.6 Å, Zn₂ at 1.1 Å, Sb₂ at 1.8 Å", "on_the_relaxed_bare_face": "each element's outermost atom lies at a depth of 0.0 Å for Sb and 1.3 Å for Zn", "hse06_gap_eV": 0.57, "r2scan_rvv10_gap_without_spin_orbit_coupling_eV": 0.43, "spin_orbit_coupling_included": true, "bare_ionisation_energy_eV": 4.74, "bare_electron_affinity_eV": 4.16}, "film": {"formula": "ZnSe", "space_group": "F-43m", "lattice_lengths_A": [5.645, 5.645, 5.645], "face": "(100)", "cells_in_the_ending": 2, "outer_planes_before_relaxing": "Se, Zn₂ at 1.4 Å, Se₂ at 2.8 Å", "on_the_relaxed_bare_face": "each element's outermost atom lies at a depth of 0.0 Å for Se and 1.8 Å for Zn", "note": "The lattice lengths are the unstrained crystal's, and the bare levels the strained film's.", "hse06_gap_eV": 2.34, "r2scan_rvv10_gap_without_spin_orbit_coupling_eV": 1.87, "spin_orbit_coupling_included": true, "bare_ionisation_energy_eV": null, "bare_electron_affinity_eV": null}, "fit": "4 cells of ZnSe(100) on 1 of ZnSb(100), with [01-1] along [010], in 62.3 Å² and 120 atoms; the film is strained by +1.4% and −3.6% in the plane and +1.3% along its normal", "values": {"valence_offset_eV": -1.38, "conduction_offset_eV": 0.38, "work_of_separation_J_per_m2": null, "shortest_distance_across_A": 2.45, "interface_dipole_eV": null, "alignment": "straddling (type I), with the lower conduction edge in ZnSb and the higher valence edge in ZnSb"}, "standard_errors": {}, "definitions": {"valence_offset_eV": "The film's valence edge less the substrate's.", "conduction_offset_eV": "The film's conduction edge less the substrate's.", "work_of_separation_J_per_m2": "The energy to part the interface into two relaxed slabs, with the film still strained.", "shortest_distance_across_A": "The shortest distance between an atom of the substrate and one of the film.", "interface_dipole_eV": "How far joining raises the film's levels against the substrate's, from where a common vacuum level puts them."}, "search": ["ZnSb ends, before relaxing and in one cell of its face, in Sb₂, Zn₂ at 0.6 Å, Zn₂ at 1.1 Å, Sb₂ at 1.8 Å", "ZnSe(100) is made neutral by a partly filled outer plane, and ends, before relaxing and in 2 cells of its face, in Se, Zn₂ at 1.4 Å, Se₂ at 2.8 Å"], "other_endings": null, "bonding": "shortest distance across 2.45 Å (Se–Zn, the film's atom first); contacts within 1.17 times their covalent radii and 0.7 Å of both atoms' shortest: Se–Zn 6.4 per nm² at 2.45–2.50 Å, Zn–Sb 6.4 per nm² at 2.69–2.75 Å", "structure": {"cell_A": [[7.692, 0.0, 0.0], [0.0, 8.097, 0.0], [0.0, 0.0, 60.48]], "symbols": "Sb Sb Zn Zn Zn Zn Sb Sb Sb Sb Zn Zn Zn Zn Sb Sb Sb Sb Zn Zn Zn Zn Sb Sb Sb Sb Zn Zn Zn Zn Sb Sb Sb Sb Zn Zn Zn Zn Sb Sb Sb Sb Zn Zn Zn Zn Sb Sb Sb Sb Zn Zn Zn Zn Sb Sb Sb Sb Zn Zn Zn Zn Sb Sb Se Zn Zn Se Se Zn Zn Se Se Zn Zn Se Se Zn Zn Se Se Zn Zn Se Se Zn Zn Se Se Zn Zn Se Se Zn Zn Se Se Zn Zn Se Se Zn Zn Se Se Zn Zn Se Se Zn Zn Se Se Zn Zn Se Se Zn Zn Se", "substrate_atoms": 64, "positions_from_the_learned_potential_A": [[4.52, 4.88, 7.91], [7.01, 0.85, 7.92], [0.89, 2.4, 9.24], [2.95, 6.44, 9.23], [6.51, 5.24, 9.57], [5.02, 1.19, 9.58], [3.3, 3.21, 9.87], [0.54, 7.26, 9.87], [4.5, 7.26, 11.31], [7.04, 3.21, 11.31], [0.8, 1.01, 11.97], [3.04, 5.05, 11.97], [6.89, 7.06, 12.42], [4.65, 3.01, 12.42], [3.21, 0.89, 13.08], [0.64, 4.93, 13.08], [4.49, 4.93, 14.41], [7.05, 0.89, 14.41], [0.81, 3.02, 15.05], [3.04, 7.07, 15.05], [6.88, 5.07, 15.54], [4.65, 1.02, 15.54], [3.21, 3.16, 16.18], [0.64, 7.21, 16.18], [4.49, 7.21, 17.51], [7.05, 3.16, 17.51], [0.81, 1.02, 18.15], [3.04, 5.07, 18.15], [6.88, 7.07, 18.63], [4.65, 3.02, 18.63], [3.21, 0.89, 19.27], [0.64, 4.93, 19.27], [4.49, 4.93, 20.61], [7.05, 0.89, 20.61], [0.81, 3.02, 21.25], [3.04, 7.07, 21.25], [6.88, 5.07, 21.73], [4.65, 1.02, 21.73], [3.21, 3.16, 22.37], [0.64, 7.21, 22.37], [4.49, 7.21, 23.71], [7.05, 3.16, 23.71], [0.81, 1.02, 24.35], [3.04, 5.07, 24.35], [6.88, 7.07, 24.83], [4.65, 3.02, 24.83], [3.21, 0.89, 25.47], [0.64, 4.93, 25.47], [4.5, 4.92, 26.78], [7.03, 0.87, 26.78], [0.8, 3.0, 27.38], [3.04, 7.05, 27.39], [6.91, 5.05, 27.94], [4.62, 1.0, 27.95], [3.16, 3.18, 28.54], [0.68, 7.23, 28.54], [4.48, 7.12, 29.84], [7.05, 3.07, 29.84], [1.05, 1.08, 30.42], [2.79, 5.13, 30.42], [6.89, 6.91, 30.89], [4.64, 2.86, 30.89], [3.45, 0.75, 31.79], [0.38, 4.8, 31.79], [1.9, 6.5, 52.57], [5.76, 3.97, 50.85], [1.91, 5.0, 50.85], [7.68, 4.49, 49.46], [3.84, 4.49, 49.47], [7.67, 6.51, 48.07], [0.02, 2.46, 48.07], [1.92, 6.51, 46.59], [1.92, 2.46, 46.59], [5.76, 4.49, 45.21], [1.92, 4.49, 45.21], [7.69, 4.49, 43.73], [3.84, 4.49, 43.73], [3.84, 2.46, 42.35], [3.84, 6.51, 42.35], [1.92, 6.51, 40.87], [1.92, 2.46, 40.87], [5.76, 4.49, 39.49], [1.92, 4.49, 39.49], [7.68, 4.49, 38.0], [3.84, 4.49, 38.03], [3.86, 2.48, 36.64], [3.86, 6.49, 36.64], [1.92, 6.36, 35.18], [1.92, 2.31, 35.18], [1.77, 0.24, 33.82], [2.06, 4.29, 33.82], [4.08, 4.62, 32.51], [5.75, 2.46, 52.57], [1.92, 8.01, 50.85], [5.76, 0.95, 50.85], [3.84, 0.44, 49.46], [7.68, 0.44, 49.47], [3.82, 2.47, 48.07], [3.86, 6.51, 48.07], [5.76, 2.46, 46.59], [5.76, 6.51, 46.59], [1.92, 0.44, 45.21], [5.76, 0.44, 45.21], [3.84, 0.44, 43.73], [7.69, 0.44, 43.73], [7.69, 6.51, 42.35], [7.69, 2.46, 42.35], [5.76, 2.46, 40.87], [5.76, 6.51, 40.87], [1.92, 0.44, 39.49], [5.76, 0.44, 39.49], [3.85, 0.44, 38.0], [7.69, 0.44, 38.02], [7.67, 6.53, 36.64], [7.67, 2.44, 36.64], [5.77, 2.58, 35.14], [5.76, 6.63, 35.14], [6.14, 4.63, 33.75], [5.39, 0.58, 33.76], [7.44, 0.57, 32.51]], "relaxed_positions_A": [[4.52, 4.88, 7.91], [7.01, 0.85, 7.92], [0.89, 2.4, 9.24], [2.95, 6.44, 9.23], [6.51, 5.24, 9.57], [5.02, 1.19, 9.58], [3.3, 3.21, 9.87], [0.54, 7.26, 9.87], [4.5, 7.26, 11.31], [7.04, 3.21, 11.31], [0.8, 1.01, 11.97], [3.04, 5.05, 11.97], [6.89, 7.06, 12.42], [4.65, 3.01, 12.42], [3.21, 0.89, 13.08], [0.64, 4.93, 13.08], [4.49, 4.93, 14.41], [7.05, 0.89, 14.41], [0.81, 3.02, 15.05], [3.04, 7.07, 15.05], [6.88, 5.07, 15.54], [4.65, 1.02, 15.54], [3.21, 3.16, 16.18], [0.64, 7.21, 16.18], [4.49, 7.21, 17.51], [7.05, 3.16, 17.51], [0.81, 1.02, 18.15], [3.04, 5.07, 18.15], [6.88, 7.07, 18.63], [4.65, 3.02, 18.63], [3.21, 0.89, 19.27], [0.64, 4.93, 19.27], [4.49, 4.93, 20.61], [7.05, 0.89, 20.61], [0.81, 3.02, 21.25], [3.04, 7.07, 21.25], [6.88, 5.07, 21.73], [4.65, 1.02, 21.73], [3.21, 3.16, 22.37], [0.64, 7.21, 22.37], [4.49, 7.21, 23.71], [7.05, 3.16, 23.71], [0.81, 1.02, 24.35], [3.04, 5.07, 24.35], [6.88, 7.07, 24.83], [4.65, 3.02, 24.83], [3.21, 0.89, 25.47], [0.64, 4.93, 25.47], [4.51, 4.91, 26.81], [7.03, 0.86, 26.81], [0.8, 2.99, 27.37], [3.04, 7.04, 27.38], [6.92, 5.02, 27.95], [4.61, 0.97, 27.96], [3.16, 3.16, 28.53], [0.68, 7.21, 28.53], [4.48, 7.12, 29.87], [7.05, 3.07, 29.87], [1.02, 1.06, 30.43], [2.82, 5.11, 30.42], [6.9, 6.94, 30.92], [4.63, 2.89, 30.92], [3.45, 0.76, 31.8], [0.39, 4.81, 31.8], [1.9, 6.5, 52.59], [5.76, 3.96, 50.87], [1.91, 4.99, 50.87], [7.68, 4.48, 49.48], [3.84, 4.48, 49.49], [7.67, 6.51, 48.08], [0.02, 2.46, 48.09], [1.92, 6.5, 46.61], [1.92, 2.46, 46.61], [5.76, 4.48, 45.23], [1.92, 4.48, 45.23], [7.69, 4.48, 43.75], [3.84, 4.48, 43.75], [3.84, 2.46, 42.37], [3.84, 6.5, 42.37], [1.92, 6.5, 40.89], [1.92, 2.46, 40.89], [5.76, 4.48, 39.51], [1.92, 4.48, 39.51], [7.68, 4.48, 38.02], [3.84, 4.48, 38.05], [3.86, 2.48, 36.66], [3.86, 6.48, 36.65], [1.91, 6.35, 35.19], [1.93, 2.3, 35.19], [1.76, 0.22, 33.82], [2.08, 4.27, 33.82], [4.08, 4.66, 32.54], [5.75, 2.45, 52.59], [1.92, 8.01, 50.87], [5.76, 0.94, 50.87], [3.84, 0.44, 49.48], [7.68, 0.43, 49.49], [3.82, 2.46, 48.08], [3.86, 6.51, 48.09], [5.76, 2.46, 46.61], [5.76, 6.5, 46.61], [1.92, 0.43, 45.23], [5.76, 0.43, 45.23], [3.84, 0.43, 43.75], [7.69, 0.43, 43.75], [7.69, 6.5, 42.37], [7.69, 2.46, 42.37], [5.76, 2.46, 40.89], [5.76, 6.5, 40.89], [1.92, 0.43, 39.51], [5.76, 0.43, 39.51], [3.85, 0.43, 38.02], [7.69, 0.44, 38.05], [7.67, 6.53, 36.66], [7.67, 2.44, 36.65], [5.77, 2.58, 35.16], [5.76, 6.63, 35.16], [6.16, 4.63, 33.76], [5.37, 0.58, 33.76], [7.44, 0.61, 32.54]], "largest_force_eV_per_A": 0.018}, "notes_on_the_results": {"warnings": ["ZnSe's bare levels, and so the dipole, are those of its partly filled plane, and may be far from a real surface's. So may the line-up, where the crystals hardly bond.", "The comparison with measurements had no search of the whole zone, and took every spin–orbit shift from r²SCAN, so it doesn't test how the edges of ZnSb are found here."], "why_null": "Values of bare_ionisation_energy_eV, bare_electron_affinity_eV, work_of_separation_J_per_m2, interface_dipole_eV and other_endings that aren't known to be sound are left out."}, "run_times": ["structure search with the learned potential PET-MAD and D3 (120 atoms): 205 s on 16 vCPUs (AMD EPYC).", "r²SCAN+rVV10 potentials and edges of a bulk crystal in our DFT code, 2 runs (2 to 16 atoms): 5 to 7 s each on 16 vCPUs (AMD EPYC, Intel Xeon).", "HSE06 band edges of a bulk crystal in our DFT code, 2 runs (2 to 16 atoms): 6 to 23 s each on 16 vCPUs (AMD EPYC).", "r²SCAN+rVV10 relaxation of a slab in our DFT code, 5 runs (56 to 120 atoms): 50 to 281 s each on 16 vCPUs (AMD EPYC, Intel Xeon).", "r²SCAN+rVV10 single point of a slab in our DFT code, 5 runs (56 to 120 atoms): 67 to 546 s each on 16 vCPUs (AMD EPYC, Intel Xeon).", "HSE06 band edges of ZnSb, at listed points and over the zone, in our DFT code (16 atoms): 21 s on 16 vCPUs (AMD EPYC).", "HSE06 band edges of ZnSe, at listed points and over the zone, in our DFT code (2 atoms): 10 s on 16 vCPUs (Intel Xeon)."]}